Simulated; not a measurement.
{"film": "amorphous In–Ga–Zn oxide (In:Ga:Zn = 2:1:2)", "defect": "one F in place of an O", "series": "F atoms in place of O in amorphous In–Ga–Zn oxide (In:Ga:Zn = 2:1:2), from site to site", "method": "Plane-wave PAW DFT in our DFT code, at the one k-point (¼, ¼, ¼) and at the film's own fixed lattice. r²SCAN found the structures, with the middle of a smooth cutoff at 330 eV in the searches and then at 540 eV. HSE06, DD-PBE0 and HISS are single points at those structures, at 510 eV. DD-PBE0 has 1/ε∞ = 0.265 of exact exchange, by the film's calculated ε∞, and HISS is a double range-separated hybrid. An even number of electrons was relaxed without spin, and then tested for a lower magnetic state in r²SCAN, but not in the hybrids. \"HSE06, relaxed\" is no single point, but has each structure converged again in HSE06. At each charge DFT relaxed starting structures about the site. Where a first round of those gave a form of the wanted sort, with an even number of electrons, a learned potential proposed more. The lowest form of that sort was taken, which needn't be the lowest in the cell. Where hops were searched, it then settled, step by step, into any lower minimum that it reaches with its charge kept, either over less than 0.2 eV or, if that minimum is no hop away, by a way no higher than its lowest hop. The film wasn't annealed about it. At +1 it's the ion F⁻ at the chosen O's site, or within 2.5 Å of it. At −1, r²SCAN searched for a form that traps two further electrons on metals, of which one lies within 4.2 Å of that site or of the ion. Where there is none, or the level (+1/−1) lies over the conduction edge, it's a shallow donor as far as this search shows, and any such trap is at most metastable. Its starts had the ion at or beside its site, so that form and level are for an ion that has had no time to diffuse away. Parting into a neutral vacancy and a distant ion is often lower, and is estimated apart, where both were calculated. That adds the vacancy's formation energy to that of the added ion that is its cell's lowest in r²SCAN, with no interaction or barrier. Charge 0 wasn't searched, since all three traps of one electron that we tested gave it to the band in a larger cell. A hop moves the defect by over 1.5 Å, or changes which anions are bonded to each other. It keeps its charge all the way, and in r²SCAN has a barrier back of at least 0.15 eV. Ways on which the charge leaves for a band weren't aimed at, and don't count. A move of under 2.5 Å counts only if the ion both loses a metal and gains one. Changing places with an O was hardly searched. A hop may only cross the void that it's in, and leaving that can take several times as much, so the lowest doesn't show how mobile it is. Its hops were aimed at places between the film's atoms. Most leave its own site vacant, though an O may move in. Those by way of a second vacancy, which may be far lower, weren't searched. A hop's barrier is r²SCAN's highest saddle over the start, with no zero-point energy or correction for images. Where it has several, those within 0.1 eV of that one were tested too, and some lower ones, as where its prefactor is large. Its rate adds the waiting time over any of them that lengthens the wait by a quarter or more in some method. An untested one may still be the slowest. A rate is along that one way, and counts no time in any minimum but the start. A hop's end may fall further. A single hop may be undone, so these aren't the activation energies of diffusion. Climbing-image nudged elastic bands (NEBs) ran towards the likeliest neighbouring minima. A saddle was sought at each hump, and any that converged was relaxed down both sides, until saddles, or NEBs with no hump, joined the two ends, or a few rounds had run. The lowest hops found are given, with each sort of end in turn. Rates are from harmonic transition-state theory with quantum modes and no thermal expansion, times Skodje and Truhlar's tunnelling factor for a parabolic barrier. A prefactor is one saddle's rate divided by exp(−barrier/kT), so it includes the zero-point energy, which the barrier leaves out. Every method's rate has r²SCAN's prefactor, in which any other mode within 15 cm⁻¹ of zero counts as 15. The modes are the whole cell's, at the lower cutoff. Structures and charges are r²SCAN's. A way that was still unjoined after a few rounds of NEBs was dropped, unless those put it under every joined hop, in which case more were run. In, Ga and Zn count as bonded to O, F or N within 2.65, 2.35 and 2.5 Å, and to Cl within 0.35 more. Two anions are bonded within 2.1 Å, or 2.3 with Cl. A metal's count of O leaves out an added O₂. Its bond to O is broken or made if it passes that length by 0.15 Å on both sides.", "film's_making": "The film is modelled by 7 cubic, periodic and stoichiometric cells of 161 atoms, with no surface and no hydrogen of their own. A learned potential cooled each from a melt, at 10 K/ps from 1,900 to 700 K, at no pressure. 1 more of this film's cells was dropped for beginning to crystallise. r²SCAN relaxed the cells to zero pressure, though a cube keeps a shear stress of about 1 GPa, and aged them: it put a vacancy (neutral, and +2) or a proton at each O, or a hydride beside each metal atom, relaxed, undid that and relaxed again, and kept any form that was over 0.04 eV lower with no O–O or metal–metal bond. A wider search can still find lower ones. A sputtered or ALD film isn't made so, and its structure may differ.", "known_errors": "At 14 sites of seven such defects in two compositions, r²SCAN's search was repeated with about twice the starts and paths. Two, of F and Cl in an O's place, found lower starts and hadn't ended. Of the others' 14 lowest barriers, eight stayed within 0.05 eV, and six fell, by 3 to 23%, so a lower hop is often missed. Converged again in cells four times as large, in r²SCAN at the lower cutoff, 13 barriers moved by 0.06 eV (root mean square; 4% of their mean), and one of them by about 20%. Another, which moves 26 atoms, didn't converge there. At the same structures, 94 r²SCAN barriers, none of them O₂'s, differed in VASP by 0.05 eV (root mean square; 4% of their mean), and the oxide ion's by 9%. Against the RPA at the same structures, 131 barriers of F, Cl, N₂ and the oxide ion differed by 8% in r²SCAN, 4% in HSE06, 5% in DD-PBE0 and 14% in HISS (root mean squares, over their mean of 1.3 eV). These defects' prefactors weren't tested, and nor was the harmonic approximation.", "lab_check": "We know of no measured barrier or rate that is surely this defect's, so these values are unchecked.", "cell": {"atoms": "In28 Ga14 Zn28 O91", "side_Å": 12.71, "film's_density_g/cm³": 6.03}, "site": "cell 2, site 106 (Ga2Zn), an O that was chosen at random, apart from its cell's others", "charges": [{"charge": "+1", "start": {"it_is": "a fluoride ion", "its_anions": [{"atom": "F", "its_metals_(and_how_many_O_each_has)": "Ga at 1.90 Å (3 O), Zn at 2.16 Å (3 O), Ga at 2.21 Å (4 O)", "Bader_charge_e": -0.8}]}, "search": "18 relaxations at neighbouring places, 12 NEBs and 6 saddles, some of which may be the same", "hops": [{"hop": "F moves to another place", "its_move_Å": 4.07, "its_metals": {"kept": "Zn", "lost": "Ga2", "gained": "InZn"}, "from_its_site_at_the_start_and_the_end_Å": [0.1, 4.1], "an_O_ends_within_1_Å_of_where_it_was": false, "saddles_on_the_way": 1, "film's_change": {"furthest_move": "F by 4.07 Å", "move_over_0.5_Å": "1 F, 1 Ga, 1 Zn and 2 O", "bonds_broken": "1 In–O and 3 Zn–O", "bonds_made": "1 Ga–O"}, "saddle": {"its_unstable_mode_moves_most": "F", "its_anions": [{"atom": "F", "its_metals_(and_how_many_O_each_has)": "Zn at 1.93 Å (3 O), In at 2.29 Å (5 O)", "Bader_charge_e": -0.79}], "atoms_within_3.5_Å_of_the_moving_F_xyz": "F 0.00 0.00 0.00; Zn 0.00 -1.78 -0.73; In -0.11 1.39 -1.83; Ga 2.03 0.98 0.84; O 0.97 2.22 -0.17; O 0.44 -2.17 1.26; O -0.16 -0.73 -2.51; O 0.85 1.15 2.34; In 0.15 -0.77 2.78; Zn 0.06 2.86 1.39; O -2.15 2.17 -1.19; O -2.85 -1.05 -1.29; O 2.98 -0.49 1.49", "imaginary_wavenumber_cm⁻¹": 112}, "end": {"it_is": "a fluoride ion", "its_anions": [{"atom": "F", "its_metals_(and_how_many_O_each_has)": "Zn at 2.07 Å (3 O), Zn at 2.13 Å (3 O), In at 2.28 Å (4 O)", "Bader_charge_e": -0.8}]}, "end_over_the_start_eV": {"r²SCAN": 1.17, "HSE06": 1.11, "DD-PBE0": 1.11, "HISS": 1.05, "HSE06, relaxed": 1.11}, "barrier_eV": {"r²SCAN": 1.77, "HSE06": 1.84, "DD-PBE0": 1.84, "HISS": 1.97, "HSE06, relaxed": 1.83}, "barrier's_range_across_methods": {"eV": 0.2, "percent_of_their_mean": 11}, "zero-point_change_eV": 0.02, "rates": {"100 °C": {"prefactor_THz": 0.72, "log10_of_the_rate_per_second": {"r²SCAN": -12.0, "HSE06": -12.9, "DD-PBE0": -13.0, "HISS": -14.7, "HSE06, relaxed": -12.9}, "range_in_decades": 2.7}, "250 °C": {"prefactor_THz": 0.76, "log10_of_the_rate_per_second": {"r²SCAN": -5.2, "HSE06": -5.8, "DD-PBE0": -5.9, "HISS": -7.1, "HSE06, relaxed": -5.8}, "range_in_decades": 1.9}, "400 °C": {"prefactor_THz": 0.77, "log10_of_the_rate_per_second": {"r²SCAN": -1.4, "HSE06": -1.9, "DD-PBE0": -1.9, "HISS": -2.8, "HSE06, relaxed": -1.8}, "range_in_decades": 1.5}}}], "barriers_of_the_other_hops_that_were_found,_in_r²SCAN_at_the_lower_cutoff_eV": [2.31, 2.56, 2.85]}], "note_on_the_runs": "A run of rough relaxations has up to four, with the time of all and the steps of the longest.", "run_times": ["rough r²SCAN relaxations of a search, in our DFT code, 5 runs (161 atoms): 581 to 1,338 s each on 4 vCPUs (AMD EPYC, Intel Xeon).", "rough r²SCAN bands, with their saddles and descents, in our DFT code, 12 runs (161 atoms): 209 to 3,188 s each on 4 vCPUs (AMD EPYC, AMD EPYC 9755, Intel Xeon).", "r²SCAN saddle search and single point, in our DFT code (161 atoms): 347 s on 8 vCPUs (AMD EPYC 9755).", "single points in HSE06, DD-PBE0, HISS, with the search for lower states, in our DFT code, 2 runs (161 atoms): 1,239 to 1,890 s each on 16 vCPUs (Intel Xeon).", "HSE06 saddle search and single point, in our DFT code (161 atoms): 2,833 s on 16 vCPUs (Intel Xeon).", "r²SCAN relaxation and single point, in our DFT code (161 atoms): 248 s on 8 vCPUs (AMD EPYC 9755).", "HSE06 relaxation and single point, in our DFT code (161 atoms): 743 s on 16 vCPUs (Intel Xeon).", "the whole cell's rough r²SCAN force constants, by finite differences, in our DFT code, 2 runs (161 atoms): 190 to 191 s each on one H100."]}